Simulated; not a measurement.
{"property": "cleavage", "host": "NaCl", "host_structure": "rock-salt", "plane": "(1 1 0)", "series": ["The cleavage of rock-salt NaCl", "The cleavage of rock-salt crystals on (1 1 0)"], "definition": "The work of separation is the energy to part the crystal at a cut, per unit area, and so is the sum of the two new faces' energies. The rigid one moves the two sides apart with no atom relaxed, and the traction is its slope with the opening. The cut is the one with the lowest relaxed work that was found in the plane's own cell, and the lowest work also counts any wider cell that was searched. Griffith's toughness is the stress intensity at which a sharp mode-I crack on this plane releases the lowest work, by anisotropic elasticity in plane strain. It is given as a range over the directions of the crack's front. It leaves out lattice trapping and plastic flow, so a ductile metal's real toughness is far higher. The z axis is the plane's normal, so a slab's upper face is (1 1 0).", "method": "r²SCAN in VASP 6.6.1 (a patched build), on 16 atoms that are 15.8 Å thick, in a cell of 3.96 × 5.60 Å, with about 12.5 Å of vacuum once they're apart. The learned potential PET-MAD ranked 2 cuts of the plane's own cell, and searched the lowest for other forms, in 34 relaxations from shakes and bursts of heat. It searched 3 doubled cells and the 2×2 one likewise, for reconstructions and stepped cuts, in 4710 more. r²SCAN then relaxed the starts that are listed, and every value and structure here is DFT's. No atom was added or removed, and a reconstruction of a longer period would be missed. Proposed forms in which a layer peels off were left out, since in a metastable crystal they begin another phase. So were clean faces on which the search's heat or hard shakes had put an atom on another element's site, or sunk one metal below another, which takes diffusion. The slab's middle, with 4 of its atoms, was held as in the crystal. The rest was relaxed on 12 k-points, and the energy is on 20 k-points, with Gaussian smearing of 0.07 eV and, where its faces differ, a dipole correction. A relaxation had that only if the slab has a gap and its two vacuum levels differ by over 1 eV. The closed cell has the same points in the plane, and its cut was opened by lengthening its third vector. All values are from plane waves to 600 eV and the PAW datasets Na_pv and Cl_h. Stresses were corrected for the basis's Pulay stress. Moments, parallel on each face, were tried on the atoms that lose bonds, in the rigid cut and in any low slab with a gap under 0.6 eV. A magnetic state is given if it's over 4 meV lower, so where moments are just setting in, a traction can be too high by a few per cent of the peak. PBEsol and r²SCAN+rVV10 repeated the key energies, and the traction at r²SCAN's peak, as single points on its structures, strained to their own lattices, but for r²SCAN+rVV10, which is on r²SCAN's. HSE06 repeated the relaxed work on the unstrained structures and 12 k-points, with r²SCAN's change to the finer mesh added. The other functionals had the starting moments of r²SCAN's magnetic states, and tried no others. Bader's charges are from critic2. Neighbours are listed out to 3.41 Å, or to 1.22 times the nearest one's distance if that is more, and gaps are those on the k-mesh. There is no spin–orbit coupling, zero-point motion or temperature.", "known_errors": "On the cases calculated so far, the main method missed its check against published measurements, most of them taken from abstracts or at second hand: Griffith's toughness was off by 31% (0.18 MPa√m) at the median of 37 measured planes of brittle crystals, and too low in 25, and the order was right in 92% of the pairs whose measurements differ by over 30%. The plane of lowest toughness was one that is seen to cleave most readily in 36 of 47 crystals. In a sample of planes, a finer k-mesh or a thicker slab moved the work by under 1%, but by 3% where a face reconstructs deeply. Single points in a second code, our DFT code, on the same structures gave most works within 2%, and all within about 4%. With dispersion a slab still attracts its images: twice the vacuum raised such functionals' works by up to 0.013 J/m², which is 3% of a layered crystal's. A harder search of the wider cells was then added wherever a wider form competes, except in metallic elements, but such a plane may have a still lower one. The traction is that of the cut of the lowest rigid work, and on the learned potential another cut's peak is over 10% lower in 4% of planes.", "rigid_work_of_separation_J_per_m2": {"r2SCAN": 0.857, "PBEsol": 0.763, "r2SCAN+rVV10": 1.013}, "relaxed_work_of_separation_J_per_m2": {"r2SCAN": 0.804, "PBEsol": 0.709, "r2SCAN+rVV10": 0.957, "HSE06": 0.677}, "relaxed_work_of_separation_in_a_wider_cell_J_per_m2": {"r2SCAN": 0.65, "PBEsol": 0.554, "r2SCAN+rVV10": 0.818, "HSE06": 0.51}, "agreement_on_the_lowest_work": "The methods span 0.308 J/m², or 49% of their mean size.", "peak_traction_GPa": {"r2SCAN": 4.83, "PBEsol": 4.34, "r2SCAN+rVV10": 5.38}, "agreement_on_the_traction": "The methods span 1.04 GPa, or 21% of their mean size.", "opening_at_the_peak_r2SCAN_ang": 0.6, "Griffith_toughness_r2SCAN_MPa_sqrt_m": [0.169, 0.178], "stiffness_along_the_normal_r2SCAN_GPa": 50, "cut": {"bonds_broken_in_the_cell": "4 Na–Cl of 2.80 Å", "outermost_atoms": "1 Na + 1 Cl on both faces", "gap_between_its_atomic_planes_ang": 1.98, "bonds_broken_per_nm2": 18.1, "rigid_work_per_broken_bond_r2SCAN_eV": 0.3}, "perfect_crystal_r2SCAN": {"space_group": "Fm-3m (225)", "conventional_cell_to_which_the_indices_refer": {"a_ang": 5.597}, "gap_eV": 6.02, "atoms": [{"element": "Na", "neighbours_ang": "6 Cl at 2.799", "bader_charge_e": 0.88}, {"element": "Cl", "neighbours_ang": "6 Na at 2.799", "bader_charge_e": -0.88}]}, "rigid_opening_r2SCAN": {"columns": ["opening_ang", "energy_J_per_m2", "traction_GPa", "gap_eV"], "rows": ["0 | 0.0 | -0.03 | 6.02", "0.15 | 0.02 | 2.31 | 5.94", "0.3 | 0.068 | 3.77 | 5.83", "0.45 | 0.132 | 4.55 | 5.72", "0.6 | 0.204 | 4.83 | 5.6", "0.64 | 0.223 | 4.83 | 5.57", "0.8 | 0.301 | 4.71 | 5.46", "1.05 | 0.415 | 4.19 | 5.28", "1.4 | 0.546 | 3.18 | 5.07", "1.9 | 0.676 | 1.95 | 4.85", "2.6 | 0.775 | 0.92 | 4.7", "3.6 | 0.83 | 0.24 | 4.7", "apart | 0.857 | – | 4.98"]}, "starts_on_the_coarser_mesh_r2SCAN": [{"start": "the rigid cut", "work_J_per_m2": 0.8, "ended": "as the one given"}, {"start": "a shake of the best", "work_J_per_m2": 0.8}, {"start": "the potential's lowest", "cells": 2, "cut": "another, which is stepped", "work_J_per_m2": 0.65, "ended": "as the one given"}, {"start": "a shake of the best", "cells": 2, "cut": "another, which is stepped", "work_J_per_m2": 0.65}], "relaxed_slab_r2SCAN": {"slab_gap_eV": 5.21, "ionisation_energy_of_the_highest_filled_level_which_may_be_a_surface_state_eV": 6.53, "outermost_atoms_of_either_face": [{"element": "Cl", "depth_ang": 0.0, "moved_outwards_ang": 0.0, "moved_sideways_ang": 0.0, "neighbours_ang": "2 Na at 2.744, 2 Na at 2.804", "bader_charge_e": -0.89}, {"element": "Na", "depth_ang": 0.17, "moved_outwards_ang": -0.18, "moved_sideways_ang": 0.0, "neighbours_ang": "2 Cl at 2.690, 2 Cl at 2.804", "bader_charge_e": 0.89}, {"element": "Na", "depth_ang": 1.9, "moved_outwards_ang": 0.08, "moved_sideways_ang": 0.0, "neighbours_ang": "2 Cl at 2.744, 2 Cl at 2.800, 2 Cl at 2.850", "bader_charge_e": 0.88}, {"element": "Cl", "depth_ang": 1.99, "moved_outwards_ang": -0.02, "moved_sideways_ang": 0.0, "neighbours_ang": "2 Na at 2.690, 4 Na at 2.804", "bader_charge_e": -0.88}], "structure": {"cell_ang": [[3.958, 0.0, 0.0], [0.0, 5.597, 0.0], [0.0, 0.0, 26.4]], "atoms_ang": ["Na 3.958 5.597 6.425", "Cl 0.000 -2.799 6.252", "Na 5.937 8.396 8.154", "Cl 1.979 0.000 8.247", "Na 7.916 11.194 10.239", "Cl 3.958 2.799 10.204", "Na 9.895 13.993 12.187", "Cl 5.937 5.597 12.187", "Na 11.874 16.792 14.166", "Cl 7.916 8.396 14.166", "Na 13.852 19.590 16.113", "Cl 9.895 11.194 16.148", "Na 15.831 22.389 18.199", "Cl 11.874 13.993 18.106", "Na 17.810 25.188 19.927", "Cl 13.852 16.792 20.100"]}}, "slab_in_the_wider_cell_r2SCAN": {"cell": "5.60 × 7.92 Å", "sort": "a stepped cut, which shares the atoms otherwise between the sides", "slab_gap_eV": 5.78, "ionisation_energy_of_the_highest_filled_level_which_may_be_a_surface_state_eV": 6.92, "outermost_atoms_of_either_face": [{"element": "Cl", "depth_ang": 0.0, "neighbours_ang": "2 Na at 2.733, 2 Na at 2.804", "bader_charge_e": -0.89}, {"element": "Na", "depth_ang": 0.17, "neighbours_ang": "2 Cl at 2.672, 2 Cl at 2.804", "bader_charge_e": 0.89}, {"element": "Cl", "depth_ang": 1.98, "neighbours_ang": "1 Na at 2.672, 1 Na at 2.758, 1 Na at 2.789, 2 Na at 2.801", "bader_charge_e": -0.88}, {"element": "Na", "depth_ang": 2.0, "neighbours_ang": "2 Cl at 2.730, 3 Cl at 2.800", "bader_charge_e": 0.88}], "structure": {"cell_ang": [[0.0, 5.597, 0.0], [-7.916, 0.0, 0.0], [0.0, 0.0, 28.3]], "atoms_ang": ["Na 3.958 -5.597 6.438", "Cl 1.987 -5.597 8.243", "Na 10.015 -8.396 8.271", "Cl 3.958 -2.799 6.268", "Na 5.816 -8.396 8.271", "Cl 3.958 -8.396 10.268", "Na 11.874 -11.195 10.217", "Cl 5.928 -5.597 8.243", "Na 7.916 -11.195 10.155", "Cl 5.937 -11.195 12.187", "Na 13.852 -13.993 12.187", "Cl 7.916 -8.396 10.122", "Na 9.895 -13.993 12.187", "Cl 7.916 -13.993 14.165", "Na 15.831 -16.792 14.165", "Cl 9.895 -11.195 12.187", "Na 11.874 -16.792 14.165", "Cl 9.895 -16.792 16.144", "Na 17.810 -19.591 16.144", "Cl 11.874 -13.993 14.165", "Na 13.852 -19.591 16.144", "Cl 11.874 -19.591 18.209", "Na 19.789 -22.389 18.176", "Cl 13.852 -16.792 16.144", "Na 15.831 -22.389 18.114", "Cl 13.861 -22.389 20.087", "Na 21.889 -25.188 20.060", "Cl 15.831 -19.591 18.063", "Na 17.690 -25.188 20.060", "Cl 15.831 -25.188 22.063", "Na 23.747 -27.986 21.893", "Cl 17.802 -22.389 20.087"]}}, "run_times": ["r²SCAN relaxation of the crystal, in VASP (2 atoms): 82 s on 16 vCPUs (AMD EPYC).", "a search of cuts and their faces on the learned potential PET-MAD (16 atoms): 91 s on 16 vCPUs (Intel Xeon).", "r²SCAN relaxation of a slab, in VASP, 3 runs (16 to 32 atoms): 231 to 442 s each on 16 vCPUs (AMD EPYC).", "r²SCAN relaxation of a slab, from a shake, in VASP, 2 runs (16 to 32 atoms): 514 to 1,198 s each on 16 vCPUs (AMD EPYC, Intel Xeon).", "r²SCAN single point of the closed cell, in VASP, 2 runs (16 atoms): 73 to 161 s each on 16 vCPUs (AMD EPYC).", "r²SCAN single point of a slab, in VASP, 7 runs (16 to 32 atoms): 170 to 1,860 s each on 16 vCPUs (AMD EPYC, Intel Xeon).", "r²SCAN single point of a partly opened cut, in VASP, 11 runs (16 atoms): 80 to 218 s each on 16 vCPUs (AMD EPYC, Intel Xeon).", "PBEsol relaxation of the crystal, in VASP (2 atoms): 8 s on 16 vCPUs (AMD EPYC).", "PBEsol single point of the closed cell, in VASP (16 atoms): 46 s on 16 vCPUs (AMD EPYC).", "PBEsol single point of a slab, in VASP, 4 runs (16 to 32 atoms): 68 to 320 s each on 16 vCPUs (AMD EPYC, Intel Xeon).", "PBEsol single point of a partly opened cut, in VASP (16 atoms): 56 s on 16 vCPUs (AMD EPYC).", "r²SCAN+rVV10 single point of the closed cell, in VASP (16 atoms): 103 s on 16 vCPUs (AMD EPYC).", "r²SCAN+rVV10 single point of a slab, in VASP, 4 runs (16 to 32 atoms): 252 to 870 s each on 16 vCPUs (AMD EPYC, Intel Xeon).", "r²SCAN+rVV10 single point of a partly opened cut, in VASP (16 atoms): 284 s on 16 vCPUs (Intel Xeon).", "HSE06 single point of the closed cell, in VASP (16 atoms): 494 s on 32 vCPUs (AMD EPYC).", "HSE06 single point of a slab, in VASP, 3 runs (16 to 32 atoms): 1,018 to 2,054 s each on 32 vCPUs (AMD EPYC).", "a search of faces in a wider cell on the learned potential PET-MAD, 8 runs (32 to 64 atoms): 615 to 7,525 s each on 16 vCPUs (AMD EPYC).", "r²SCAN phonons and stiffness of the unstrained crystal, in VASP (32 atoms): 455 s on 32 vCPUs (Intel Xeon)."]}